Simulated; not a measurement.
{"title": "Ordered monolayers of R–COOH (R = undec-10-enyl) on bare Ir(111)", "method": "Plane-wave PAW DFT in VASP 6.6.1, at 0 K with no vibrations. rev-vdW-DF2 relaxed the structures, and r²SCAN+rVV10, optB88-vdW and BEEF-vdW are single points on those. The three vdW-DFs use VASP's recommended PAW datasets at 500 eV, and r²SCAN+rVV10 harder ones at 600 eV. The single points have real-space projectors, a dipole correction and on a metal a finer mesh of k-points than the relaxations. Smearing is Gaussian, of 0.15 eV on a metal and otherwise 0.03, and energies are extrapolated to none. At each density, rigid molecules with extended chains were packed from random starts, the learned potential PET-MAD-S with D3 relaxed and varied the best of those, and DFT relaxed the lowest few. The free molecule is the lowest of up to four conformers, with its chain extended.", "known_errors": "This kind of calculation missed our marks against measured monolayers, each of which was compared at its measured density, or else at the one with the lowest energy per molecule. For 33 layers the change of work function was off by 0.5 to 0.6 eV (69 to 87%, by the functional), mostly too negative, which is about as poor as guessing one value. Only 8 of those were measured from a clean face, and there rev-vdW-DF2 was off by 0.4 eV (56%). The tilts of 22 were off by 23° (109%), mostly too large. The thicknesses of 13 were off by 18%, and the densities of 18 by 19%, both mostly too small. The energies are unchecked. A second, harder search of 55 random layers found a packing over 0.1 eV lower for 3 of them, by up to 0.3 eV (16%). It moved their changes of work function, which depend strongly on the packing, by about 0.14 eV (12%) on average, and by up to 1.6 eV. Finer k-points moved 16 layers' energies by at most 0.02 eV (0.3% on average). The layer is a perfect crystal with at most three molecules in its cell, on a flat face. So small a cell can space the heads unevenly, which overstates a layer's crowding. A real layer has disordered chains, domains and pinholes, and may rebuild the face, as thiolates do on Cu, Ag and Au by binding adatoms. The search started from the stated form of the head, with acidic protons free to move, so another form may be lower. No barrier to forming the layer, or to its falling apart, was calculated. The energies leave out the entropy that a gas loses on binding, and any solvent, so they don't by themselves say which density forms. ", "face": {"name": "bare Ir(111)", "made": "The slab was cut from the bulk crystal, with 4 atomic layers. The lowest 2 are held at the bulk's places. It keeps the lattice constants of r²SCAN+rVV10, and was relaxed again in each layer's own cell."}, "molecule": {"formula": "C₁₂H₂₂O₂", "smiles": "OC(=O)CCCCCCCCCC=C", "R": "undec-10-enyl"}, "equation": "R–COOH → RCOO* + ½ H₂", "notation": "* marks what is on the face, and a negative energy is downhill from the clean face and the gas. A tilt is from the face's normal, and the thickness runs from the clean face's highest atom to each molecule's highest, both other than H, and is averaged over the cell's molecules. The change of work function is that of the vacuum level over the face, against that under the slab.", "layers": [{"molecules_per_nm²": 5.24, "area_per_molecule_Å²": 19.1, "molecules_in_the_cell": 1, "k_points": "10×10", "energy_of_the_equation_per_molecule_eV": {"rev-vdW-DF2": -1.54, "r²SCAN+rVV10": -1.73, "optB88-vdW": -1.98}, "energy_per_area_in_rev-vdW-DF2_eV_per_nm²": -8.1, "change_of_work_function_eV": {"rev-vdW-DF2": -1.9, "r²SCAN+rVV10": -1.87, "optB88-vdW": -1.84, "BEEF-vdW": -1.7}, "work_function_of_the_clean_slab_eV": {"rev-vdW-DF2": 5.79, "r²SCAN+rVV10": 5.64, "optB88-vdW": 5.77, "BEEF-vdW": 5.72}, "tilt_of_each_tail_degrees": [25], "thickness_Å": 15.3, "gauche_bonds_within_the_cell's_tails": 0, "each_molecule's_bonds_to_the_face_Å": ["O–Ir 2.11, O–Ir 2.11"], "packings_relaxed_with_the_potential": 59, "DFT's_other_packings_above_it_eV_per_molecule": [0.03, 0.04]}, {"molecules_per_nm²": 4.49, "area_per_molecule_Å²": 22.3, "molecules_in_the_cell": 2, "k_points": "5×9", "energy_of_the_equation_per_molecule_eV": {"rev-vdW-DF2": -1.6, "r²SCAN+rVV10": -1.79, "optB88-vdW": -2.02}, "energy_per_area_in_rev-vdW-DF2_eV_per_nm²": -7.2, "change_of_work_function_eV": {"rev-vdW-DF2": -1.84, "r²SCAN+rVV10": -1.82, "optB88-vdW": -1.78, "BEEF-vdW": -1.66}, "work_function_of_the_clean_slab_eV": {"rev-vdW-DF2": 5.78, "r²SCAN+rVV10": 5.64, "optB88-vdW": 5.77, "BEEF-vdW": 5.72}, "tilt_of_each_tail_degrees": [39, 42], "thickness_Å": 13.6, "gauche_bonds_within_the_cell's_tails": 0, "each_molecule's_bonds_to_the_face_Å": ["O–Ir 2.12, O–Ir 2.13", "O–Ir 2.10, O–Ir 2.10"], "packings_relaxed_with_the_potential": 80, "DFT's_other_packings_above_it_eV_per_molecule": [0.0, 0.14]}, {"molecules_per_nm²": 3.93, "area_per_molecule_Å²": 25.5, "molecules_in_the_cell": 1, "k_points": "8×9", "energy_of_the_equation_per_molecule_eV": {"rev-vdW-DF2": -1.57, "r²SCAN+rVV10": -1.73, "optB88-vdW": -1.98}, "energy_per_area_in_rev-vdW-DF2_eV_per_nm²": -6.2, "change_of_work_function_eV": {"rev-vdW-DF2": -1.79, "r²SCAN+rVV10": -1.78, "optB88-vdW": -1.74, "BEEF-vdW": -1.63}, "work_function_of_the_clean_slab_eV": {"rev-vdW-DF2": 5.78, "r²SCAN+rVV10": 5.63, "optB88-vdW": 5.77, "BEEF-vdW": 5.71}, "tilt_of_each_tail_degrees": [46], "thickness_Å": 12.8, "gauche_bonds_within_the_cell's_tails": 0, "each_molecule's_bonds_to_the_face_Å": ["O–Ir 2.10, O–Ir 2.13"], "packings_relaxed_with_the_potential": 80, "DFT's_other_packings_above_it_eV_per_molecule": [0.03, 0.05]}], "between_the_densities": {"molecules_per_nm²_with_the_lowest_energy_per_molecule": {"rev-vdW-DF2": 4.49, "r²SCAN+rVV10": 4.49, "optB88-vdW": 4.49, "BEEF-vdW": 3.93}, "one_density_is_within_0.05_eV_of_the_lowest_in_every_method": false, "energy_of_each_added_molecule_eV": {"from 3.93 to 4.49 per nm²": {"rev-vdW-DF2": -1.8, "r²SCAN+rVV10": -2.2, "optB88-vdW": -2.3, "BEEF-vdW": -0.4}, "from 4.49 to 5.24 per nm²": {"rev-vdW-DF2": -1.2, "r²SCAN+rVV10": -1.4, "optB88-vdW": -1.7, "BEEF-vdW": -0.6}}, "note": "An added molecule's energy is a small difference between two layers, which magnifies their errors several times."}, "structure_of_one_layer": {"molecules_per_nm²": 4.49, "cell_Å": [[-9.488, -2.348, 0.0], [0.0, -4.695, 0.0], [0.0, 0.0, 42.0]], "atoms_Å": ["Ir -2.71 -3.13 1.00 held", "Ir -1.36 -3.91 3.21 held", "Ir -0.00 -4.69 5.42", "Ir -8.13 -3.13 7.60", "Ir 0.00 -3.13 1.00 held", "Ir -8.13 -6.26 3.21 held", "Ir -6.78 -2.34 5.42", "Ir -5.44 -3.14 7.58", "Ir -1.36 -0.78 1.00 held", "Ir 0.00 -1.57 3.21 held", "Ir -8.13 -4.71 5.46", "Ir -6.78 -5.49 7.68", "Ir -6.78 -5.48 1.00 held", "Ir -5.42 -1.57 3.21 held", "Ir -4.05 -2.35 5.46", "Ir -2.70 -3.14 7.66", "Ir -8.13 -3.13 1.00 held", "Ir -6.78 -3.91 3.21 held", "Ir -5.42 -4.69 5.42", "Ir -4.08 -5.49 7.68", "Ir -5.42 -3.13 1.00 held", "Ir -4.07 -3.91 3.21 held", "Ir -2.73 -4.70 5.45", "Ir -1.34 -0.79 7.57", "Ir -4.07 -5.48 1.00 held", "Ir -2.71 -1.57 3.21 held", "Ir -1.35 -2.34 5.42", "Ir 0.00 -3.15 7.66", "O -6.59 -5.45 9.78", "C -5.45 -5.41 10.36", "O -4.30 -5.45 9.80", "C -5.49 -5.29 11.88", "C -4.36 -4.46 12.48", "C -4.56 -4.18 13.98", "C -3.47 -3.30 14.58", "C -3.66 -2.94 16.06", "C -2.55 -2.03 16.59", "C -2.72 -1.64 18.06", "C -1.57 -0.76 18.57", "C -1.72 -0.36 20.04", "C -0.59 0.50 20.52", "C 0.23 0.20 21.53", "H -5.48 -6.32 12.29", "H -6.47 -4.87 12.14", "H -4.28 -3.50 11.92", "H -3.39 -4.97 12.31", "H -5.54 -3.68 14.12", "H -4.63 -5.13 14.53", "H -2.49 -3.80 14.46", "H -3.40 -2.36 14.00", "H -3.72 -3.86 16.67", "H -4.64 -2.43 16.19", "H -2.49 -1.12 15.97", "H -1.58 -2.54 16.46", "H -2.79 -2.55 18.68", "H -3.67 -1.10 18.20", "H -1.50 0.16 17.95", "H -0.61 -1.29 18.43", "H -1.79 -1.27 20.67", "H -2.68 0.17 20.17", "H -0.44 1.44 19.97", "H 0.13 -0.73 22.09", "H 1.05 0.86 21.82", "O -2.48 -3.06 9.75", "C -1.34 -2.97 10.31", "O -0.20 -3.11 9.75", "C -1.32 -2.62 11.78", "C -0.16 -1.69 12.14", "C -0.24 -1.26 13.59", "C 0.89 -0.32 14.03", "C 0.75 0.12 15.48", "C 1.86 1.05 15.96", "C 1.69 1.47 17.42", "C 2.81 2.40 17.91", "C 2.63 2.84 19.37", "C 3.71 3.78 19.82", "C 4.45 3.63 20.92", "H -1.25 -3.56 12.36", "H -2.29 -2.16 12.02", "H -0.17 -0.81 11.47", "H 0.80 -2.21 11.93", "H -1.21 -0.76 13.77", "H -0.25 -2.15 14.25", "H 1.86 -0.83 13.88", "H 0.91 0.56 13.37", "H 0.71 -0.78 16.13", "H -0.23 0.62 15.62", "H 1.89 1.95 15.31", "H 2.84 0.55 15.83", "H 1.64 0.58 18.06", "H 0.72 1.98 17.53", "H 2.86 3.29 17.26", "H 3.78 1.89 17.79", "H 2.59 1.95 20.03", "H 1.65 3.34 19.46", "H 3.89 4.65 19.18", "H 4.31 2.78 21.60", "H 5.21 4.36 21.20"]}, "run_times": ["rev-vdW-DF2 relaxation of a molecule in VASP, with the learned potential PET-MAD-S choosing the steps, 4 runs (36 atoms): 355 to 685 s each on 32 vCPUs (AMD EPYC, Intel Xeon).", "single points of a molecule in VASP, in rev-vdW-DF2, optB88-vdW, BEEF-vdW (36 atoms): 365 s on 32 vCPUs (AMD EPYC).", "single points of a molecule in VASP, in r²SCAN+rVV10 (36 atoms): 386 s on 32 vCPUs (AMD EPYC).", "rev-vdW-DF2 relaxation of a molecule in VASP, with the learned potential PET-MAD-S choosing the steps (2 atoms): 160 s on 8 vCPUs (AMD EPYC).", "single points of a molecule in VASP, in rev-vdW-DF2, optB88-vdW, BEEF-vdW (2 atoms): 206 s on 8 vCPUs (AMD EPYC).", "single points of a molecule in VASP, in r²SCAN+rVV10 (2 atoms): 183 s on 8 vCPUs (AMD EPYC).", "search over packings with the learned potential PET-MAD-S and D3, 2 runs (47 to 51 atoms): 289 to 319 s each on 16 vCPUs (AMD EPYC).", "rev-vdW-DF2 relaxation in VASP, with the learned potential PET-MAD-S choosing the steps, 11 runs (12 to 47 atoms): 417 to 2,916 s each on 16 vCPUs (AMD EPYC, Intel Xeon).", "single points in VASP, in rev-vdW-DF2, optB88-vdW, BEEF-vdW, 6 runs (12 to 47 atoms): 1,481 to 3,554 s each on 16 vCPUs (AMD EPYC, Intel Xeon).", "single points in VASP, in r²SCAN+rVV10, 6 runs (12 to 98 atoms): 1,293 to 7,894 s each on 32 vCPUs (AMD EPYC, Intel Xeon).", "single points in VASP, in rev-vdW-DF2, with spin (47 atoms): 895 s on 16 vCPUs (AMD EPYC).", "search over packings with the learned potential PET-MAD-S and D3 (98 atoms): 663 s on 32 vCPUs (AMD EPYC).", "rev-vdW-DF2 relaxation in VASP, with the learned potential PET-MAD-S choosing the steps, 6 runs (51 to 98 atoms): 595 to 4,532 s each on 32 vCPUs (AMD EPYC, Intel Xeon).", "single points in VASP, in rev-vdW-DF2, optB88-vdW, BEEF-vdW, 4 runs (51 to 98 atoms): 1,722 to 3,425 s each on 32 vCPUs (AMD EPYC, Intel Xeon).", "single points in VASP, in rev-vdW-DF2, with spin, 2 runs (51 to 98 atoms): 455 to 1,316 s each on 32 vCPUs (AMD EPYC)."]}